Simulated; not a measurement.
{"subject": "Diffusion of Ti along the Σ11 (113)[1-10] symmetric tilt boundary of Ir (fcc)", "series": ["Solutes and the host's own atoms diffusing along the Σ11 (113)[1-10] symmetric tilt boundary of Ir (fcc), in which the moving element changes", "Diffusion of Ti along grain boundaries of Ir (fcc), in which the boundary changes", "Diffusion of Ti along the Σ11 (113)[1-10] symmetric tilt boundary of metals, in which the host changes"], "method": "Plane-wave PAW r²SCAN, at a cutoff of 570 eV, with no spin–orbit coupling, zero-point energy, tunnelling or entropy. The periodic cell has 154 sites and one defect, 9.0 Å from its images. Its size is fixed, as are the atoms at its second boundary, 12.9 Å away. The perfect crystal's cell has 108 sites, and meshes that are about as dense. A learned potential proposed the defect's forms and the hops between them, some of several atoms at once, within about 4.5 Å of the boundary. An optimiser of ours then relaxed on r²SCAN's forces the forms that might be lowest, and the forms and saddles of the lowest routes, aiming at 0.03 eV/Å, on 4 k-points and with a Gaussian smearing of 0.25 eV. Those runs had no spin. It passed by those of the host's hops that the potential, corrected by the case's DFT results, put about 0.3 eV or more under their route's top. Hops in which atoms pass from site to site in a ring round the cell were left out. Each relaxed hop was traced from end to end, in steps that move no atom by more than about 1 Å, so a short one may have no points but its ends and its top. No frequencies were calculated. Each energy is a single point on 28 k-points, with a search for lower electronic states, extrapolated from a smearing of 0.15 eV. There the program solves a few k-points and interpolates to the rest, and the search's trials take a coarser mesh. The other methods are such single points on r²SCAN's deciding structures, on 28 k-points, scaled to their own volume of Ir: PBEsol (330 eV, lengths × 0.9959) and RPBE (330 eV, lengths × 1.011). Lengths, charges and moments are r²SCAN's. A route is a chain of hops that carries Ti on without end, at least partly along the named direction, and its migration barrier is its highest point over that defect's lowest form. A guest and its vacancy or extra atom travel together, within about half the cell's width, so routes on which they part are left out. Each activation energy counts from the lowest state in its own cell, so where the boundary binds the mover it can have a higher one than the crystal and still carry more. An activation energy adds the cost of forming that defect from the lowest state of Ti in the same cell, with the host's atoms taken from or given to the perfect crystal.", "known_errors": "In random cases without a gap, a second search, twice as hard and on another potential, changed the easiest direction's value by 0.03 eV on average (2% of the mean value), and by over 0.1 eV in 4 of 32, and the other direction's by 0.02 eV on average (1% of the mean value), and by over 0.1 eV in 3 of 32. In tests, mostly of metals' grain boundaries, a new search in a cell of about twice the area changed the easiest direction's value by 0.15 eV on average (8% of the mean value), and by over 0.1 eV in 7 of 12, and the other direction's by 0.13 eV on average (6% of the mean value), and by over 0.1 eV in 3 of 11. One ordered boundary or interface at 0 K isn't a real one, which is more disordered and has many routes.", "lab_check": "This sort missed its lab check, of activation energies in metals. Differences between guests in one metal were off by 0.41 eV, or 148% of their measured size. Differences between metals' self-diffusion were off by 0.50 eV, or 54% of their measured size. Most guests' measurements are of the triple product, which includes segregation, and were compared with the route's top over the guest in the perfect crystal. The median of three of our higher-energy boundaries stood for a polycrystal. Each was taken in its easiest direction, though a real polycrystal needs the harder ones too.", "clean_boundary": {"method": "r²SCAN", "crystal": "fcc", "sigma": 11, "disorientation_deg": 50.48, "energy_J_m2": 0.605, "excess_volume_A": 0.13, "work_of_separation_J_m2": 5.66, "roomiest_hole_radius_A": 2.08, "roomiest_hole_radius_in_the_bulk_A": 1.92, "repeat_in_coincidence_cells": 1, "found_by": "A search of 2,755 trials on interatomic potentials, ranked by the learned PET-MAD, varied the grains' slide, the boundary's number of atoms and its repeat, at the crystal's composition. r²SCAN relaxed the lowest candidates, and this is the lowest of those that ended soundly, or the simplest that ties with it."}, "in_the_perfect_crystal": [{"defect": "Ti on a site", "searched": {"PET-MAD": {"starts": 5, "forms": 1}, "r²SCAN": {"forms": 1}}, "forms": [{"form": "A", "Ti": {"neighbours_A": {"Ir": [2.7, 2.7, 2.7, 2.7, 2.7, 2.71, 2.71, 2.71, 2.71, 2.71, 2.71, 2.71]}, "next_atom_beyond_those_A": 3.83, "Voronoi_volume_A3": 14.0, "from_the_nearest_Ir_site_A": 0.0, "Bader_charge_e": 1.62}, "over_the_lowest_form_eV": {"r²SCAN": 0.0}}], "lowest_form_over_the_lowest_state_of_Ti_here_eV": {"r²SCAN": 0.0, "PBEsol": 0.0, "RPBE": 0.0}}, {"defect": "Ti in place of Ir, with one Ir vacancy", "searched": {"PET-MAD": {"starts": 20, "forms": 6, "paths": 14}, "r²SCAN": {"forms": 5, "paths": 3, "further_tops_looked_at": 3}}, "forms": [{"form": "A", "Ti": {"neighbours_A": {"Ir": [2.68, 2.68, 2.68, 2.68, 2.71, 2.71, 2.71, 2.72, 2.73, 2.73, 2.73, 2.78]}, "next_atom_beyond_those_A": 3.8, "Voronoi_volume_A3": 14.1, "from_the_nearest_Ir_site_A": 0.05, "Bader_charge_e": 1.63}, "emptiest_Ir_site_before_it_was_emptied": {"neighbours_A": {"Ir": [2.72, 2.72, 2.72, 2.72, 2.72, 2.72, 2.72, 2.72, 2.72, 2.72, 2.72, 2.72]}, "next_atom_beyond_those_A": 3.84, "Voronoi_volume_A3": 14.2}, "nearest_atom_to_that_site_now_A": 2.68, "Ti_to_that_A": 5.38, "over_the_lowest_form_eV": {"r²SCAN": 0.0}}, {"form": "B", "Ti": {"neighbours_A": {"Ir": [2.7, 2.7, 2.7, 2.7, 2.71, 2.71, 2.71, 2.71, 2.71, 2.71, 2.71, 2.71]}, "next_atom_beyond_those_A": 3.83, "Voronoi_volume_A3": 14.0, "from_the_nearest_Ir_site_A": 0.0, "Bader_charge_e": 1.62}, "emptiest_Ir_site_before_it_was_emptied": {"neighbours_A": {"Ir": [2.72, 2.72, 2.72, 2.72, 2.72, 2.72, 2.72, 2.72, 2.72, 2.72, 2.72, 2.72]}, "next_atom_beyond_those_A": 3.84, "Voronoi_volume_A3": 14.2}, "nearest_atom_to_that_site_now_A": 2.66, "Ti_to_that_A": 7.19, "over_the_lowest_form_eV": {"r²SCAN": 0.06}}, {"form": "C", "Ti": {"neighbours_A": {"Ir": [2.7, 2.7, 2.7, 2.7, 2.7, 2.7, 2.7, 2.71, 2.71, 2.71, 2.73, 2.73]}, "next_atom_beyond_those_A": 3.83, "Voronoi_volume_A3": 14.0, "from_the_nearest_Ir_site_A": 0.0, "Bader_charge_e": 1.62}, "emptiest_Ir_site_before_it_was_emptied": {"neighbours_A": {"Ir": [2.72, 2.72, 2.72, 2.72, 2.72, 2.72, 2.72, 2.72, 2.72, 2.72, 2.72, 2.72]}, "next_atom_beyond_those_A": 3.84, "Voronoi_volume_A3": 14.2}, "nearest_atom_to_that_site_now_A": 2.67, "Ti_to_that_A": 4.71, "over_the_lowest_form_eV": {"r²SCAN": 0.2}}, {"form": "D", "Ti": {"neighbours_A": {"Ir": [2.66, 2.66, 2.66, 2.66, 2.69, 2.69, 2.75, 2.75, 2.75, 2.75, 2.79]}, "next_atom_beyond_those_A": 3.73, "Voronoi_volume_A3": 15.3, "from_the_nearest_Ir_site_A": 0.1, "Bader_charge_e": 1.62}, "emptiest_Ir_site_before_it_was_emptied": {"neighbours_A": {"Ir": [2.72, 2.72, 2.72, 2.72, 2.72, 2.72, 2.72, 2.72, 2.72, 2.72, 2.72, 2.72]}, "next_atom_beyond_those_A": 3.84, "Voronoi_volume_A3": 14.2}, "nearest_atom_to_that_site_now_A": 2.62, "Ti_to_that_A": 2.62, "over_the_lowest_form_eV": {"r²SCAN": 0.29}}], "lowest_form_over_the_lowest_state_of_Ti_here_eV": {"r²SCAN": 1.58, "PBEsol": 1.83, "RPBE": 1.5}, "main_hops": [{"hop": 1, "between_forms": ["D", "D"], "atoms_that_move_A": [["Ti", 2.52]], "Ti_at_the_top": {"neighbours_A": {"Ir": [2.44, 2.45, 2.45, 2.45]}, "next_atom_beyond_those_A": 2.96, "Voronoi_volume_A3": 17.6, "Bader_charge_e": 1.63}, "top_over_its_two_ends_eV": {"r²SCAN": [1.57, 1.57]}, "top_over_the_lowest_form_eV": {"r²SCAN": 1.87}}, {"hop": 2, "between_forms": ["A", "C"], "atoms_that_move_A": [["Ir", 2.66]], "Ir_at_the_top": {"neighbours_A": {"Ir": [2.47, 2.49, 2.49, 2.52, 2.88, 2.88, 2.92, 2.93]}, "next_atom_beyond_those_A": 3.58, "Voronoi_volume_A3": 17.7, "Bader_charge_e": 0.09}, "top_over_its_two_ends_eV": {"r²SCAN": [2.79, 2.6]}, "top_over_the_lowest_form_eV": {"r²SCAN": 2.79}}, {"hop": 3, "between_forms": ["C", "D"], "atoms_that_move_A": [["Ir", 2.66]], "Ir_at_the_top": {"neighbours_A": {"Ir": [2.48, 2.49, 2.49, 2.51, 2.85, 2.9, 2.93, 2.97]}, "next_atom_beyond_those_A": 3.52, "Voronoi_volume_A3": 17.7, "Bader_charge_e": 0.06}, "top_over_its_two_ends_eV": {"r²SCAN": [2.66, 2.56]}, "top_over_the_lowest_form_eV": {"r²SCAN": 2.86}}], "lowest_route_in_any_direction": {"hops_in_a_repeat": 7, "repeat_A": 2.72, "highest_hop": 3, "migration_barrier_eV": {"r²SCAN": 2.86, "PBEsol": 2.97, "RPBE": 2.66}}}, {"defect": "Ti as an interstitial, or on a site beside an interstitial Ir atom", "not_calculated": "The learned potential put this defect's forms, and any routes that it found, over 1 eV above another's."}], "at_the_boundary": [{"defect": "Ti on a site", "searched": {"PET-MAD": {"starts": 20, "forms": 4}, "r²SCAN": {"forms": 4}}, "forms": [{"form": "A", "Ti": {"height_A": 2.33, "neighbours_A": {"Ir": [2.64, 2.65, 2.65, 2.71, 2.71, 2.73, 2.73, 2.73, 2.73, 2.74, 2.75, 2.75]}, "next_atom_beyond_those_A": 3.8, "Voronoi_volume_A3": 14.1, "from_the_nearest_Ir_site_A": 0.02, "Bader_charge_e": 1.61}, "over_the_lowest_form_eV": {"r²SCAN": 0.0}}], "lowest_form_over_the_lowest_state_of_Ti_here_eV": {"r²SCAN": 0.0, "PBEsol": 0.0, "RPBE": 0.0}}, {"defect": "Ti in place of Ir, with one Ir vacancy", "searched": {"PET-MAD": {"starts": 103, "forms": 84, "paths": 331}, "r²SCAN": {"forms": 19, "paths": 13, "further_tops_looked_at": 7}}, "forms": [{"form": "A", "Ti": {"height_A": 0.95, "neighbours_A": {"Ir": [2.65, 2.65, 2.69, 2.71, 2.72, 2.77, 2.77, 2.79, 2.92, 2.92]}, "next_atom_beyond_those_A": 3.49, "Voronoi_volume_A3": 17.4, "from_the_nearest_Ir_site_A": 0.34, "Bader_charge_e": 1.65}, "emptiest_Ir_site_before_it_was_emptied": {"height_A": 1.29, "neighbours_A": {"Ir": [2.58, 2.67, 2.67, 2.67, 2.67, 2.68, 2.72, 2.72, 2.76, 2.76, 2.8]}, "next_atom_beyond_those_A": 3.75, "Voronoi_volume_A3": 14.6}, "nearest_atom_to_that_site_now_A": 2.24, "Ti_to_that_A": 2.24, "over_the_lowest_form_eV": {"r²SCAN": 0.0}}, {"form": "B", "Ti": {"height_A": 1.24, "neighbours_A": {"Ir": [2.52, 2.67, 2.67, 2.68, 2.69, 2.7, 2.72, 2.73, 2.74, 2.77, 2.79]}, "next_atom_beyond_those_A": 3.7, "Voronoi_volume_A3": 14.5, "from_the_nearest_Ir_site_A": 0.06, "Bader_charge_e": 1.61}, "emptiest_Ir_site_before_it_was_emptied": {"height_A": 1.29, "neighbours_A": {"Ir": [2.58, 2.67, 2.67, 2.67, 2.67, 2.68, 2.72, 2.72, 2.76, 2.76, 2.8]}, "next_atom_beyond_those_A": 3.75, "Voronoi_volume_A3": 14.6}, "nearest_atom_to_that_site_now_A": 2.5, "Ti_to_that_A": 5.99, "over_the_lowest_form_eV": {"r²SCAN": 0.2}}, {"form": "C", "Ti": {"height_A": 1.26, "neighbours_A": {"Ir": [2.51, 2.61, 2.63, 2.64, 2.71, 2.72, 2.72, 2.78, 2.8, 2.82]}, "next_atom_beyond_those_A": 3.57, "Voronoi_volume_A3": 15.8, "from_the_nearest_Ir_site_A": 0.12, "Bader_charge_e": 1.62}, "emptiest_Ir_site_before_it_was_emptied": {"height_A": 1.29, "neighbours_A": {"Ir": [2.58, 2.67, 2.67, 2.67, 2.67, 2.68, 2.72, 2.72, 2.76, 2.76, 2.8]}, "next_atom_beyond_those_A": 3.75, "Voronoi_volume_A3": 14.6}, "nearest_atom_to_that_site_now_A": 2.48, "Ti_to_that_A": 2.61, "over_the_lowest_form_eV": {"r²SCAN": 0.23}}, {"form": "D", "Ti": {"height_A": 0.0, "neighbours_A": {"Ir": [2.7, 2.71, 2.71, 2.72, 2.73, 2.74, 2.74, 2.75, 2.79, 2.79, 2.79, 2.82]}, "next_atom_beyond_those_A": 3.83, "Voronoi_volume_A3": 14.9, "from_the_nearest_Ir_site_A": 0.06, "Bader_charge_e": 1.62}, "emptiest_Ir_site_before_it_was_emptied": {"height_A": 1.29, "neighbours_A": {"Ir": [2.58, 2.67, 2.67, 2.67, 2.67, 2.68, 2.72, 2.72, 2.76, 2.76, 2.8]}, "next_atom_beyond_those_A": 3.75, "Voronoi_volume_A3": 14.6}, "nearest_atom_to_that_site_now_A": 2.5, "Ti_to_that_A": 4.77, "over_the_lowest_form_eV": {"r²SCAN": 0.31}}, {"form": "E", "Ti": {"height_A": 0.02, "neighbours_A": {"Ir": [2.66, 2.68, 2.7, 2.7, 2.73, 2.74, 2.76, 2.77, 2.78, 2.79, 2.79]}, "next_atom_beyond_those_A": 3.83, "Voronoi_volume_A3": 15.7, "from_the_nearest_Ir_site_A": 0.06, "Bader_charge_e": 1.62}, "emptiest_Ir_site_before_it_was_emptied": {"height_A": 1.29, "neighbours_A": {"Ir": [2.58, 2.67, 2.67, 2.67, 2.67, 2.68, 2.72, 2.72, 2.76, 2.76, 2.8]}, "next_atom_beyond_those_A": 3.75, "Voronoi_volume_A3": 14.6}, "nearest_atom_to_that_site_now_A": 2.51, "Ti_to_that_A": 2.75, "over_the_lowest_form_eV": {"r²SCAN": 0.45}}, {"form": "F", "Ti": {"height_A": 0.0, "neighbours_A": {"Ir": [2.68, 2.69, 2.74, 2.74, 2.74, 2.74, 2.75, 2.75, 2.8, 2.81, 2.82]}, "next_atom_beyond_those_A": 3.77, "Voronoi_volume_A3": 16.4, "from_the_nearest_Ir_site_A": 0.1, "Bader_charge_e": 1.64}, "emptiest_Ir_site_before_it_was_emptied": {"height_A": 0.0, "neighbours_A": {"Ir": [2.72, 2.72, 2.74, 2.74, 2.74, 2.74, 2.76, 2.76, 2.76, 2.76, 2.8, 2.8]}, "next_atom_beyond_those_A": 3.9, "Voronoi_volume_A3": 15.0}, "nearest_atom_to_that_site_now_A": 2.63, "Ti_to_that_A": 2.63, "over_the_lowest_form_eV": {"r²SCAN": 0.53}}, {"form": "G", "Ti": {"height_A": 1.2, "neighbours_A": {"Ir": [2.49, 2.65, 2.68, 2.68, 2.7, 2.71, 2.74, 2.74, 2.77, 2.81]}, "next_atom_beyond_those_A": 3.59, "Voronoi_volume_A3": 15.8, "from_the_nearest_Ir_site_A": 0.12, "Bader_charge_e": 1.61}, "emptiest_Ir_site_before_it_was_emptied": {"height_A": 0.0, "neighbours_A": {"Ir": [2.72, 2.72, 2.74, 2.74, 2.74, 2.74, 2.76, 2.76, 2.76, 2.76, 2.8, 2.8]}, "next_atom_beyond_those_A": 3.9, "Voronoi_volume_A3": 15.0}, "nearest_atom_to_that_site_now_A": 2.65, "Ti_to_that_A": 2.65, "over_the_lowest_form_eV": {"r²SCAN": 0.62}}, {"form": "H", "Ti": {"height_A": 1.23, "neighbours_A": {"Ir": [2.52, 2.67, 2.67, 2.69, 2.69, 2.69, 2.7, 2.71, 2.73, 2.75, 2.8]}, "next_atom_beyond_those_A": 3.71, "Voronoi_volume_A3": 14.4, "from_the_nearest_Ir_site_A": 0.08, "Bader_charge_e": 1.61}, "emptiest_Ir_site_before_it_was_emptied": {"height_A": 1.29, "neighbours_A": {"Ir": [2.58, 2.67, 2.67, 2.67, 2.67, 2.68, 2.72, 2.72, 2.76, 2.76, 2.8]}, "next_atom_beyond_those_A": 3.75, "Voronoi_volume_A3": 14.6}, "nearest_atom_to_that_site_now_A": 1.43, "Ti_to_that_A": 3.7, "host_atoms_well_off_their_sites": 1, "over_the_lowest_form_eV": {"r²SCAN": 1.3}}], "lowest_form_over_the_lowest_state_of_Ti_here_eV": {"r²SCAN": 1.26, "PBEsol": 1.48, "RPBE": 1.19}, "main_hops": [{"hop": 1, "between_forms": ["C", "C"], "atoms_that_move_A": [["Ti", 2.5]], "Ti_at_the_top": {"height_A": 1.04, "neighbours_A": {"Ir": [2.45, 2.49, 2.57, 2.59, 2.6, 2.88, 2.89, 3.08, 3.09]}, "next_atom_beyond_those_A": 3.57, "Voronoi_volume_A3": 17.3, "Bader_charge_e": 1.63}, "top_over_its_two_ends_eV": {"r²SCAN": [0.66, 0.66]}, "top_over_the_lowest_form_eV": {"r²SCAN": 0.89}}, {"hop": 2, "between_forms": ["one that isn't listed", "one that isn't listed"], "atoms_that_move_A": [["Ir", 1.49]], "Ir_at_the_top": {"height_A": 1.03, "neighbours_A": {"Ti": [2.46], "Ir": [2.5, 2.56, 2.64, 2.72, 2.73, 2.87, 3.1]}, "next_atom_beyond_those_A": 3.24, "Voronoi_volume_A3": 17.2, "Bader_charge_e": -0.15}, "top_over_the_lowest_form_eV": {"r²SCAN": 1.36}}, {"hop": 3, "between_forms": ["C", "one that isn't listed"], "atoms_that_move_A": [["Ir", 2.66]], "Ir_at_the_top": {"height_A": 1.05, "neighbours_A": {"Ir": [2.48, 2.54, 2.57, 2.6, 2.69, 2.74, 2.91, 3.04]}, "next_atom_beyond_those_A": 3.29, "Voronoi_volume_A3": 17.3, "Bader_charge_e": 0.06}, "top_over_the_lowest_form_eV": {"r²SCAN": 1.36}}, {"hop": 4, "between_forms": ["B", "H"], "atoms_that_move_A": [["Ir", 1.42]], "Ir_at_the_top": {"height_A": 1.04, "neighbours_A": {"Ir": [2.48, 2.54, 2.57, 2.6, 2.68, 2.75, 2.92, 3.05]}, "next_atom_beyond_those_A": 3.28, "Voronoi_volume_A3": 17.3, "Bader_charge_e": 0.06}, "top_over_its_two_ends_eV": {"r²SCAN": [1.21, 0.11]}, "top_over_the_lowest_form_eV": {"r²SCAN": 1.41}}, {"hop": 5, "between_forms": ["H", "one that isn't listed"], "atoms_that_move_A": [["Ir", 1.41]], "Ir_at_the_top": {"height_A": 1.04, "neighbours_A": {"Ir": [2.48, 2.54, 2.57, 2.6, 2.69, 2.75, 2.91, 3.05]}, "next_atom_beyond_those_A": 3.29, "Voronoi_volume_A3": 17.3, "Bader_charge_e": 0.05}, "top_over_the_lowest_form_eV": {"r²SCAN": 1.41}}, {"hop": 6, "between_forms": ["E", "G"], "atoms_that_move_A": [["Ti", 2.64]], "Ti_at_the_top": {"height_A": 0.69, "neighbours_A": {"Ir": [2.39, 2.43, 2.45, 2.56, 2.86, 2.87, 2.89]}, "next_atom_beyond_those_A": 3.43, "Voronoi_volume_A3": 18.0, "Bader_charge_e": 1.61}, "top_over_its_two_ends_eV": {"r²SCAN": [1.53, 1.36]}, "top_over_the_lowest_form_eV": {"r²SCAN": 1.98}}, {"hop": 7, "between_forms": ["one that isn't listed", "one that isn't listed"], "atoms_that_move_A": [["Ir", 2.77]], "Ir_at_the_top": {"height_A": 0.72, "neighbours_A": {"Ir": [2.38, 2.48, 2.49]}, "next_atom_beyond_those_A": 2.82, "Voronoi_volume_A3": 18.7, "Bader_charge_e": 0.1}, "top_over_the_lowest_form_eV": {"r²SCAN": 2.46}}, {"hop": 8, "between_forms": ["one that isn't listed", "one that isn't listed"], "atoms_that_move_A": [["Ir", 2.7]], "Ir_at_the_top": {"height_A": 0.77, "neighbours_A": {"Ir": [2.42, 2.43, 2.46, 2.63, 2.79, 2.85, 2.87]}, "next_atom_beyond_those_A": 3.4, "Voronoi_volume_A3": 18.1, "Bader_charge_e": 0.06}, "top_over_the_lowest_form_eV": {"r²SCAN": 2.49}}, {"hop": 9, "between_forms": ["D", "F"], "atoms_that_move_A": [["Ir", 2.68]], "Ir_at_the_top": {"height_A": 0.79, "neighbours_A": {"Ir": [2.41, 2.43, 2.47, 2.64, 2.77, 2.88, 2.92]}, "next_atom_beyond_those_A": 3.33, "Voronoi_volume_A3": 18.1, "Bader_charge_e": 0.05}, "top_over_its_two_ends_eV": {"r²SCAN": [2.2, 1.99]}, "top_over_the_lowest_form_eV": {"r²SCAN": 2.51}}], "lowest_route_along_[1-10]": {"hops_in_a_repeat": 13, "repeat_A": {"[1-10]": 2.72, "[33-2]": 0.0}, "highest_hop": 5, "migration_barrier_eV": {"r²SCAN": 1.41, "PBEsol": 1.45, "RPBE": 1.31}}, "lowest_route_along_[33-2]": {"hops_in_a_repeat": 17, "repeat_A": {"[1-10]": 1.36, "[33-2]": 4.51}, "highest_hop": 9, "migration_barrier_eV": {"r²SCAN": 2.51, "PBEsol": 2.64, "RPBE": 2.31}}}, {"defect": "Ti as an interstitial, or on a site beside an interstitial Ir atom", "not_calculated": "The learned potential put this defect's forms, and any routes that it found, over 1 eV above another's."}], "result": {"in the perfect crystal": {"carried_in_r²SCAN_by": "Ti in place of Ir, with one Ir vacancy", "activation_energy_eV": {"r²SCAN": 4.43, "PBEsol": 4.8, "RPBE": 4.15}}, "along [1-10]": {"carried_in_r²SCAN_by": "Ti in place of Ir, with one Ir vacancy", "activation_energy_eV": {"r²SCAN": 2.67, "PBEsol": 2.93, "RPBE": 2.5}}, "along [33-2]": {"carried_in_r²SCAN_by": "Ti in place of Ir, with one Ir vacancy", "activation_energy_eV": {"r²SCAN": 3.78, "PBEsol": 4.12, "RPBE": 3.5}}, "segregation_energy_eV_negative_if_bound": {"r²SCAN": 0.01, "PBEsol": 0.0, "RPBE": 0.0}, "easiest_top_over_the_lowest_state_in_the_perfect_crystal_eV": {"r²SCAN": 2.68, "PBEsol": 2.93, "RPBE": 2.5}, "easiest_direction_less_the_perfect_crystal_eV": {"r²SCAN": -1.76, "PBEsol": -1.87, "RPBE": -1.65}, "agreement": "The methods agree on the sign. In r²SCAN, PBEsol and RPBE the activation energy is lower along the boundary. They span 0.22 eV, or 12% of the largest.", "with_the_segregation_energy_counted": {"about": "That difference plus the segregation energy is the change in the activation energy of the flux of Ti, while it's dilute and in equilibrium with the perfect crystal. A strongly bound one soon fills its sites, and then gains less.", "easiest_direction_less_the_perfect_crystal_eV": {"r²SCAN": -1.75, "PBEsol": -1.87, "RPBE": -1.65}, "agreement": "The methods agree on the sign. In r²SCAN, PBEsol and RPBE that flux has a lower activation energy along the boundary. They span 0.22 eV, or 12% of the largest."}, "log10_rates": {"about": "The common logarithm of (kT/h) exp(−E/kT), per second, with that activation energy as E. The prefactor is assumed, and entropies and correlation are left out, so it may be off by a few powers of ten.", "at_100_C": {"easiest direction": {"r²SCAN": -23.2, "PBEsol": -26.7, "RPBE": -20.9, "spread": 5.8}, "perfect crystal": {"r²SCAN": -46.9, "PBEsol": -51.9, "RPBE": -43.2, "spread": 8.7}}, "at_400_C": {"easiest direction": {"r²SCAN": -6.8, "PBEsol": -8.8, "RPBE": -5.6, "spread": 3.2}, "perfect crystal": {"r²SCAN": -20.0, "PBEsol": -22.8, "RPBE": -17.9, "spread": 4.9}}}}, "structures": {"of": "Ti in place of Ir, with one Ir vacancy, at the boundary, relaxed in r²SCAN", "cell_A": [[9.5158, -4.5086, 0.0], [0.0, 9.0173, 0.0], [0.0, 0.0, 25.7641]], "boundary_at_z_A": 12.88, "symbols": "Ir Ir Ir Ir Ir Ir Ir Ir Ir Ir Ir Ir Ir Ir Ir Ir Ir Ir Ir Ir Ir Ir Ir Ir Ir Ir Ir Ir Ir Ir Ir Ir Ir Ir Ir Ir Ir Ir Ir Ir Ir Ir Ir Ir Ir Ir Ir Ir Ir Ir Ir Ir Ir Ir Ir Ir Ir Ir Ir Ir Ir Ir Ir Ir Ir Ir Ir Ir Ir Ir Ir Ir Ir Ir Ir Ir Ir Ir Ir Ir Ir Ir Ir Ir Ir Ir Ir Ir Ir Ir Ir Ir Ir Ir Ir Ir Ir Ir Ir Ir Ir Ir Ir Ir Ir Ir Ir Ir Ir Ir Ir Ir Ir Ir Ir Ir Ir Ir Ir Ir Ir Ir Ir Ir Ir Ir Ir Ir Ir Ir Ir Ir Ir Ir Ir Ir Ir Ir Ir Ir Ir Ir Ir Ir Ir Ir Ir Ir Ir Ir Ir Ir Ti", "lowest_form_A": [[0.68, 2.23, 0.0], [2.04, 0.2, 1.29], [2.04, 0.2, 24.47], [2.04, 6.74, 0.0], [3.4, 4.71, 1.29], [3.4, 4.71, 24.47], [3.4, 2.23, 0.0], [4.76, 0.2, 1.29], [4.76, 0.2, 24.47], [4.76, 6.74, 0.0], [6.12, 4.71, 1.29], [6.12, 4.71, 24.47], [6.12, 2.23, 0.0], [7.48, 0.2, 1.29], [7.48, 0.2, 24.47], [7.48, 6.74, 0.0], [8.84, 4.71, 1.29], [8.84, 4.71, 24.47], [8.84, 2.23, 0.0], [10.2, 0.2, 1.29], [10.2, 0.2, 24.47], [2.04, 2.67, 2.35], [0.68, 0.62, 3.56], [3.39, 3.07, 4.7], [2.04, 1.03, 5.88], [2.04, 3.49, 7.04], [0.69, 1.44, 8.2], [3.38, 3.9, 9.37], [2.04, 1.88, 10.59], [3.43, 2.28, 12.88], [2.04, 1.87, 15.2], [3.37, 3.9, 16.41], [0.69, 1.44, 17.57], [2.04, 3.48, 18.73], [2.04, 1.02, 19.89], [3.4, 3.07, 21.06], [0.68, 0.62, 22.2], [2.04, 2.67, 23.42], [3.4, 7.18, 2.35], [2.04, 5.13, 3.56], [4.76, 7.58, 4.7], [3.4, 5.53, 5.88], [3.4, 7.99, 7.03], [2.04, 5.94, 8.22], [4.76, 8.41, 9.33], [3.38, 6.33, 10.56], [3.4, 8.81, 11.59], [4.74, 6.76, 12.89], [3.41, 8.82, 14.18], [3.38, 6.32, 15.2], [4.75, 8.39, 16.43], [2.04, 5.95, 17.53], [3.4, 7.99, 18.74], [3.4, 5.53, 19.89], [4.76, 7.58, 21.06], [2.04, 5.13, 22.2], [3.4, 7.18, 23.42], [4.76, 2.67, 2.35], [3.4, 0.62, 3.56], [6.11, 3.07, 4.71], [4.76, 1.02, 5.87], [4.76, 3.48, 7.02], [3.39, 1.44, 8.2], [6.11, 3.9, 9.34], [4.74, 1.85, 10.55], [4.74, 4.28, 11.61], [6.13, 2.28, 12.88], [4.72, 4.3, 14.17], [4.74, 1.87, 15.22], [6.11, 3.89, 16.43], [3.39, 1.44, 17.57], [4.76, 3.48, 18.73], [4.76, 1.02, 19.89], [6.11, 3.07, 21.05], [3.4, 0.62, 22.2], [4.76, 2.67, 23.42], [6.12, 7.18, 2.35], [4.76, 5.13, 3.56], [7.48, 7.58, 4.71], [6.12, 5.53, 5.87], [6.12, 7.99, 7.02], [4.76, 5.94, 8.21], [7.48, 8.4, 9.34], [6.11, 6.34, 10.55], [6.1, 8.81, 11.6], [7.47, 6.78, 12.88], [6.12, 8.82, 14.17], [6.12, 6.34, 15.22], [7.49, 8.4, 16.42], [4.76, 5.94, 17.56], [6.12, 7.99, 18.74], [6.12, 5.53, 19.89], [7.49, 7.58, 21.05], [4.76, 5.13, 22.2], [6.12, 7.18, 23.42], [7.48, 2.67, 2.35], [6.12, 0.62, 3.56], [8.84, 3.07, 4.7], [7.48, 1.02, 5.87], [7.48, 3.48, 7.02], [6.12, 1.43, 8.2], [8.84, 3.9, 9.32], [7.48, 1.83, 10.55], [7.5, 4.3, 11.6], [8.86, 2.25, 12.89], [7.48, 4.31, 14.17], [7.48, 1.84, 15.22], [8.85, 3.88, 16.43], [6.11, 1.42, 17.56], [7.48, 3.48, 18.74], [7.48, 1.02, 19.89], [8.84, 3.07, 21.06], [6.12, 0.62, 22.2], [7.48, 2.67, 23.42], [8.84, 7.18, 2.35], [7.48, 5.13, 3.56], [10.2, 7.58, 4.7], [8.84, 5.54, 5.87], [8.83, 7.99, 7.02], [7.48, 5.94, 8.2], [10.22, 8.4, 9.37], [8.85, 6.36, 10.55], [8.86, 8.79, 11.61], [10.17, 6.79, 12.88], [8.88, 8.81, 14.17], [8.86, 6.37, 15.22], [10.22, 8.4, 16.41], [7.48, 5.93, 17.56], [8.84, 7.99, 18.73], [8.84, 5.53, 19.89], [10.2, 7.58, 21.06], [7.48, 5.13, 22.2], [8.84, 7.18, 23.42], [10.2, 2.67, 2.35], [8.84, 0.62, 3.56], [11.56, 3.07, 4.7], [10.2, 1.02, 5.88], [10.19, 3.48, 7.02], [8.84, 1.43, 8.2], [11.56, 3.88, 9.34], [10.21, 1.82, 10.56], [10.19, 4.31, 11.59], [11.56, 2.34, 12.87], [10.19, 4.31, 14.18], [10.22, 1.81, 15.2], [11.56, 3.9, 16.42], [8.84, 1.43, 17.56], [10.2, 3.48, 18.74], [10.2, 1.02, 19.89], [11.56, 3.07, 21.06], [8.84, 0.62, 22.2], [10.2, 2.67, 23.42], [2.04, 4.33, 11.93]], "top_of_the_easiest_route_A": [[0.68, 2.23, 0.0], [2.04, 0.2, 1.29], [2.04, 0.2, 24.47], [2.04, 6.74, 0.0], [3.4, 4.71, 1.29], [3.4, 4.71, 24.47], [3.4, 2.23, 0.0], [4.76, 0.2, 1.29], [4.76, 0.2, 24.47], [4.76, 6.74, 0.0], [6.12, 4.71, 1.29], [6.12, 4.71, 24.47], [6.12, 2.23, 0.0], [7.48, 0.2, 1.29], [7.48, 0.2, 24.47], [7.48, 6.74, 0.0], [8.84, 4.71, 1.29], [8.84, 4.71, 24.47], [8.84, 2.23, 0.0], [10.2, 0.2, 1.29], [10.2, 0.2, 24.47], [2.04, 2.66, 2.34], [0.68, 0.61, 3.56], [3.38, 3.06, 4.7], [2.03, 1.0, 5.88], [2.02, 3.46, 7.04], [0.67, 1.41, 8.2], [3.37, 3.86, 9.35], [2.02, 1.82, 10.57], [3.43, 2.25, 12.9], [2.03, 4.35, 14.18], [2.03, 1.88, 15.2], [3.43, 3.9, 16.44], [0.69, 1.48, 17.57], [2.05, 3.51, 18.74], [2.05, 1.04, 19.9], [3.4, 3.09, 21.05], [0.68, 0.63, 22.2], [2.04, 2.68, 23.42], [3.4, 7.17, 2.34], [2.03, 5.12, 3.56], [4.75, 7.56, 4.7], [3.39, 5.51, 5.88], [3.38, 7.96, 7.02], [2.02, 5.91, 8.21], [4.73, 8.38, 9.3], [3.37, 6.3, 10.55], [3.39, 8.77, 11.6], [4.72, 6.76, 12.86], [3.42, 8.82, 14.18], [3.43, 6.38, 15.21], [4.78, 8.43, 16.42], [2.07, 5.96, 17.56], [3.41, 8.02, 18.74], [3.41, 5.55, 19.89], [4.77, 7.6, 21.06], [2.05, 5.14, 22.2], [3.4, 7.19, 23.42], [4.76, 2.66, 2.35], [3.39, 0.61, 3.56], [6.11, 3.06, 4.7], [4.75, 1.0, 5.87], [4.76, 3.45, 7.01], [3.38, 1.41, 8.2], [6.1, 3.85, 9.33], [4.73, 1.81, 10.55], [4.74, 4.25, 11.59], [4.77, 4.33, 14.16], [4.77, 1.84, 15.22], [6.14, 3.94, 16.42], [3.4, 1.45, 17.56], [4.77, 3.51, 18.74], [4.77, 1.04, 19.89], [6.12, 3.09, 21.06], [3.4, 0.63, 22.2], [4.76, 2.68, 23.42], [6.12, 7.17, 2.35], [4.75, 5.12, 3.56], [7.47, 7.56, 4.71], [6.11, 5.52, 5.87], [6.11, 7.96, 7.04], [4.74, 5.91, 8.2], [7.46, 8.37, 9.36], [6.1, 6.3, 10.54], [6.05, 8.75, 11.62], [7.5, 6.66, 12.82], [6.13, 11.24, 12.91], [6.16, 6.49, 15.14], [7.5, 8.44, 16.44], [4.78, 5.97, 17.56], [6.13, 8.02, 18.73], [6.13, 5.56, 19.9], [7.49, 7.59, 21.07], [4.76, 5.14, 22.2], [6.12, 7.18, 23.42], [7.48, 2.66, 2.35], [6.11, 0.61, 3.56], [8.83, 3.05, 4.7], [7.47, 1.01, 5.87], [7.47, 3.46, 7.02], [6.11, 1.4, 8.2], [8.82, 3.88, 9.32], [7.47, 1.79, 10.55], [7.48, 4.24, 11.59], [8.82, 2.23, 12.9], [7.51, 4.34, 14.17], [7.51, 1.94, 15.31], [8.86, 3.95, 16.45], [6.12, 1.47, 17.56], [7.49, 3.51, 18.75], [7.49, 1.04, 19.89], [8.85, 3.08, 21.06], [6.12, 0.63, 22.2], [7.48, 2.67, 23.42], [8.84, 7.17, 2.35], [7.47, 5.12, 3.56], [10.19, 7.56, 4.7], [8.83, 5.52, 5.87], [8.81, 7.96, 7.03], [7.47, 5.91, 8.2], [10.18, 8.37, 9.38], [8.85, 6.32, 10.56], [8.78, 8.76, 11.74], [10.19, 6.78, 12.89], [7.11, 8.95, 13.92], [8.84, 6.42, 15.21], [10.19, 8.43, 16.42], [7.49, 6.0, 17.58], [8.85, 8.02, 18.73], [8.84, 5.56, 19.9], [10.2, 7.6, 21.06], [7.48, 5.14, 22.2], [8.84, 7.18, 23.42], [10.2, 2.66, 2.35], [8.83, 0.61, 3.56], [11.55, 3.05, 4.7], [10.18, 1.0, 5.88], [10.18, 3.46, 7.03], [8.83, 1.41, 8.21], [11.54, 3.83, 9.33], [10.18, 1.78, 10.59], [10.19, 4.25, 11.6], [11.54, 2.25, 12.91], [10.2, 4.33, 14.18], [10.21, 1.85, 15.23], [11.56, 3.91, 16.44], [8.86, 1.48, 17.56], [10.21, 3.51, 18.75], [10.21, 1.04, 19.89], [11.57, 3.09, 21.05], [8.84, 0.63, 22.2], [10.2, 2.68, 23.42], [2.01, 4.26, 11.66]]}, "run_times": ["search for forms and paths on the learned potential PET-MAD, 14 runs (107 to 154 atoms): 2 to 2,551 s each on 8 vCPUs (AMD EPYC, Intel Xeon).", "search for forms and paths on the learned potential PET-MAD, 2 runs (153 to 155 atoms): 1,292 to 2,306 s each on 16 vCPUs (AMD EPYC).", "force constants on the learned potential PET-MAD, from which DFT's optimiser starts, 12 runs (153 to 154 atoms): 72 to 269 s each on 8 vCPUs (AMD EPYC, Intel Xeon).", "r²SCAN relaxations of forms, paths and saddles in the DFT code, 14 runs (153 to 154 atoms): 27 to 107 s each on one H100.", "r²SCAN single point, with a search for lower electronic states, in the DFT code, 26 runs (107 to 154 atoms): 44 to 89 s each on one H100.", "PBEsol stresses of the perfect crystal, for its lattice, in the DFT code (1 atoms): 5 s on 16 vCPUs (AMD EPYC).", "PBEsol single point, with a search for lower electronic states, in the DFT code, 6 runs (153 to 154 atoms): 26 to 33 s each on one H100.", "RPBE stresses of the perfect crystal, for its lattice, in the DFT code (1 atoms): 5 s on 16 vCPUs (AMD EPYC).", "RPBE single point, with a search for lower electronic states, in the DFT code, 6 runs (153 to 154 atoms): 26 to 32 s each on one H100.", "r²SCAN single point, with a search for lower electronic states, in the DFT code, 2 runs (108 to 154 atoms): 49 to 67 s each on one H200.", "PBEsol single point, with a search for lower electronic states, in the DFT code (154 atoms): 23 s on one H200.", "RPBE single point, with a search for lower electronic states, in the DFT code (154 atoms): 34 s on one H200.", "r²SCAN relaxations of forms, paths and saddles in the DFT code, 10 runs (107 to 108 atoms): 241 to 1,097 s each on 8 vCPUs (AMD EPYC, AMD EPYC 9755).", "PBEsol single point, with a search for lower electronic states, in the DFT code, 5 runs (107 to 108 atoms): 218 to 411 s each on 8 vCPUs (AMD EPYC, AMD EPYC 9755, Intel Xeon).", "RPBE single point, with a search for lower electronic states, in the DFT code, 5 runs (107 to 108 atoms): 221 to 551 s each on 8 vCPUs (AMD EPYC, AMD EPYC 9755, Intel Xeon)."]}